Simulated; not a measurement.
{"formula": "Cs4TlBr6", "space_group": "R-3", "property": "orbital make-up of the electronic states", "method": {"name": "r²SCAN+rVV10, with Löwdin's projections of the states", "program": "our DFT code", "known_error": "In our tests on 61 crystals, our DFT code and VASP agreed within 0.05 eV on a centre and 1 point on a share nine times in ten, but another choice of orbitals often changes a share by 10 to 60% of itself, and typically moves a centre by 0.1 eV, or by 0.3 for an early metal's d and 0.7 for a metal's p."}, "notes": ["Our DFT code projects the states on free atoms' orbitals, made orthogonal by Löwdin's method, and our own script averages over energy, so counts and shares are approximate.", "A shell's centre is the mean energy of the middle 80% of its filled states, over all its element's atoms, and its marks are the means around their 10% and 90% points. Its count includes its share of the bonds, so a formally empty shell has one too.", "Energies are from the valence-band top, and states are counted down to −17 eV. A shell may have gaps between its marks, so its centre is a mean and needn't be a level. Weight in a distant band can pull a mark far out, and the centre too.", "The shares of the highest filled and the lowest empty state are means over any states that are degenerate with them. Those within 0.3 eV can differ, since a flatter band nearby can outweigh that state.", "The rest of the states lies in shells that aren't named, such as most elements' outer s, or in no orbital, as between the atoms. Most metals' empty p shells aren't projected on, so their neighbours' counts and shares take in part of that weight.", "The empty d shell of Cs isn't projected on, so the other atoms' shares take in part of that weight.", "These states are calculated without spin–orbit coupling, which would split Br 4p, Cs 5p and Tl 6p."], "caution": "The crystal's structure or ground state is in some doubt; see the notes after the results.", "values": {"filled_shells": {"Cs 5p": {"electrons_per_atom": 6.0, "centre_eV": -7.45, "lower_mark_eV": -7.6, "upper_mark_eV": -7.3}, "Tl 6s": {"electrons_per_atom": 1.5, "centre_eV": -4.72, "lower_mark_eV": -7.4, "upper_mark_eV": -0.2}, "Tl 6p": {"electrons_per_atom": 1.2, "centre_eV": null, "lower_mark_eV": null, "upper_mark_eV": -1.6}, "Br 4p": {"electrons_per_atom": 5.6, "centre_eV": -1.7, "lower_mark_eV": -3.1, "upper_mark_eV": -1.1}}, "shares_within_0.3_eV_of_the_valence_band_top_percent": {"Br 4p": 71, "Tl 6s": 25, "the rest": 3}, "shares_within_0.3_eV_of_the_conduction_band_bottom_percent": {"Br 4p": 55, "Tl 6s": 38, "the rest": 7}, "shares_of_the_highest_filled_state_percent": {"Br 4p": 72, "Tl 6s": 27, "the rest": 2}, "shares_of_the_lowest_empty_state_percent": {"Br 4p": 54, "Tl 6s": 37, "the rest": 9}}, "structure": {"cell": {"a": 13.605, "c": 17.228}, "sites": [["Cs", "6c", 0, 0, 0.2433], ["Cs", "18f", 0.0111, 0.3871, 0.747], ["Tl", "3a", 0, 0, 0], ["Tl", "3b", 0, 0, 0.5], ["Br", "18f", 0.0264, 0.207, 0.8903], ["Br", "18f", 0.0333, 0.8514, 0.4067]], "relaxed_in": "r²SCAN+rVV10", "starting_structure": "a guess, made by putting other elements into another crystal's structure, and relaxing or resizing it with learned potentials"}, "ground_state": {"method": "r²SCAN+rVV10", "program": "our DFT code", "energy_above_hull_meV_per_atom": 22, "magnetic_order": "none"}, "notes_on_the_results": {"notes": ["Part of Tl 6p lies far down, among the s bands, which pull its lower mark down to −14.6 eV, and can pull its centre too, which comes out at −5.69 eV, so neither is given as a value.", "The highest energy at which Cs 5p holds most of the states is −7.28 eV, and the next band begins 0.90 eV above that.", "The remaining notes are on the crystal's structure and ground state.", "Learned potentials relaxed some other structures of this formula and put them higher, and DFT didn't calculate them, so one may still be lower.", "At its size, the gap in r²SCAN+rVV10 is typically 20 to 40% too narrow, by our tests, and can be under half the real one."]}, "run_times": {"this_property": ["Our DFT code, r²SCAN+rVV10 single point with density of states (22 atoms, 3×3×3 k-mesh, 6×6×6 k-mesh for the density of states): 83 s on 16 vCPUs (Intel Xeon)."]}}